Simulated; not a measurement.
{"formula": "ScMnGa4", "space_group": "Pmma", "property": "Bader charges", "method": {"name": "r²SCAN, with Bader's analysis of the density", "program": "our DFT code", "known_error": "In our tests on over 100 crystals, our DFT code's and VASP's mean charges of an element differed by 0.01 e in the median, and by about 0.3 e at most, in perchlorates, where our DFT code's match a calculation with all the electrons."}, "notes": ["Sites are numbered by element in the order of the structure's list, and are given only where an element's atoms differ by 0.05 e or more.", "A Bader charge is not an oxidation state: in a salt it's usually smaller, and in an alloy it also counts how the atoms share the space.", "Our own script averages the atoms' charges, and gives any maximum of the density on a bond between two like atoms of a non-metal or metalloid to those atoms.", "Electrons between the atoms, as in an electride, count as an atom's unless the density has a maximum there.", "The remaining notes are on the crystal's structure and ground state.", "r²SCAN can give a metal moments that are too large, or that the real one lacks, and can choose the wrong order."], "caution": "The crystal's structure or ground state is in some doubt; see the notes after the results.", "structure": {"cell": {"a": 5.655, "b": 4.005, "c": 8.592}, "sites": [["Sc", "2e", 0.25, 0, 0.1644], ["Mn", "2e", 0.25, 0, 0.5327], ["Ga", "2b", 0, 0.5, 0], ["Ga", "2e", 0.25, 0, 0.8304], ["Ga", "4j", 0.0142, 0.5, 0.3481]], "relaxed_in": "r²SCAN", "starting_structure": "a guess, made by putting other elements into a known structure and scaling its cell"}, "values": {"mean_charges_e": {"Sc": 1.39, "Mn": 0.38, "Ga": -0.44}, "charges_of_unlike_sites_e": {"Ga1": -0.5, "Ga2": -0.41, "Ga3": -0.43}, "mean_basin_volumes_Å3": {"Sc": 11.1, "Mn": 13.7, "Ga": 18.1}}, "ground_state": {"method": "r²SCAN", "program": "our DFT code", "energy_above_hull_meV_per_atom": 38, "magnetic_order": "antiferromagnetic"}, "notes_on_the_results": {"notes": ["The remaining notes are on the crystal's structure and ground state.", "The crystal's relaxation began in space group Cmcm with 12 atoms in the primitive cell, and didn't keep that symmetry.", "The pattern of the opposed spins is in doubt, since the order that was lowest in rougher runs seems to lack a change of structure by which the ground state gained.", "Against the structure on which the magnetic orders were first compared, the lowest one's relaxation strains the crystal by up to 13.2% and shifts atoms by up to 0.94 Å."]}, "run_times": {"this_property": ["Our DFT code, r²SCAN single point with Bader charges (24 atoms, 216 k-points, spin-polarised): 1.9 min on 16 vCPUs (AMD EPYC)."]}}